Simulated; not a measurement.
{"formula": "Fr2AcAgCl6", "space_group": "Fm-3m", "property": "orbital make-up of the electronic states", "method": {"name": "r²SCAN+rVV10, with Löwdin's projections of the states", "program": "our DFT code", "known_error": "In our tests on 61 crystals, our DFT code and VASP agreed within 0.05 eV on a centre and 1 point on a share nine times in ten, but another choice of orbitals often changes a share by 10 to 60% of itself, and typically moves a centre by 0.1 eV, or by 0.3 for an early metal's d and 0.7 for a metal's p."}, "notes": ["Our DFT code projects the states on free atoms' orbitals, made orthogonal by Löwdin's method, and our own script averages over energy, so counts and shares are approximate.", "A shell's centre is the mean energy of the middle 80% of its filled states, over all its element's atoms, and its marks are the means around their 10% and 90% points. Its count includes its share of the bonds, so a formally empty shell has one too.", "Energies are from the valence-band top, and states are counted down to −12 eV, or −17 for Ac 6d and Cl 3p. A shell may have gaps between its marks, so its centre is a mean and needn't be a level. Weight in a distant band can pull a mark far out, and the centre too.", "The shares of the highest filled and the lowest empty state are means over any states that are degenerate with them. Those within 0.3 eV can differ, since a flatter band nearby can outweigh that state.", "The d shell of Ac is wide enough to take in part of the neighbours' states, so its weight in the filled states can be too high.", "The f shell of Ac is empty in the free atom, so its count is mixed in from other states, and its weight in the filled states depends much on the projection.", "The values leave out spin–orbit coupling.", "The remaining notes are on the crystal's structure and ground state.", "Nearly all the compounds of Fr from which the hull is built are copies of like elements' compounds, so a missing competing phase is likelier than usual.", "r²SCAN+rVV10 puts Cu's and Ag's filled d levels too high, so such a compound's gap is typically 1 to 2 eV too narrow, and can close."], "caution": "Some of these results are doubtful; see the notes after them.", "structure": {"cell": {"a": 11.074}, "sites": [["Fr", "8c", 0.25, 0.25, 0.25], ["Ag", "4a", 0, 0, 0], ["Ac", "4b", 0.5, 0.5, 0.5], ["Cl", "24e", 0.2435, 0, 0]], "relaxed_in": "r²SCAN+rVV10", "starting_structure": "a guess, made by putting other elements into another crystal's structure, with its cell estimated from like compounds, by learned potentials and a fit to DFT's volumes"}, "values": {"filled_shells": {"Ag 4d": {"electrons_per_atom": 9.9, "centre_eV": -1.53, "lower_mark_eV": -3.3, "upper_mark_eV": -0.2}, "Ac 6d": {"electrons_per_atom": 1.7, "centre_eV": null, "lower_mark_eV": null, "upper_mark_eV": -1.7}, "Ac 5f": {"electrons_per_atom": 0.5, "centre_eV": -2.21, "lower_mark_eV": -3.8, "upper_mark_eV": -1.0}, "Cl 3p": {"electrons_per_atom": 5.5, "centre_eV": -2.42, "lower_mark_eV": -3.6, "upper_mark_eV": -1.4}}, "shares_within_0.3_eV_of_the_valence_band_top_percent": {"Ag 4d": 56, "Cl 3p": 38, "Ac 6d": 1, "Ac 5f": 1, "the rest": 4}, "shares_within_0.3_eV_of_the_conduction_band_bottom_percent": {"Cl 3p": 2, "the rest": 98}, "shares_of_the_highest_filled_state_percent": {"Ag 4d": 53, "Cl 3p": 42, "Ac 5f": 2, "the rest": 3}, "shares_of_the_lowest_empty_state_percent": {"the rest": 100}}, "ground_state": {"method": "r²SCAN+rVV10", "program": "our DFT code", "energy_above_hull_meV_per_atom": 40, "magnetic_order": "none"}, "notes_on_the_results": {"notes": ["Part of Ac 6d lies far down, among the s bands, which pull its lower mark down to −14.6 eV, and can pull its centre too, which comes out at −5.25 eV, so neither is given as a value.", "The rest of the states lies in shells that aren't named, such as most elements' outer s, or in no orbital, as between the atoms. At the conduction-band bottom it is so large that the named shells are a poor description. Most metals' empty p shells aren't projected on, so their neighbours' counts and shares take in part of that weight."]}, "run_times": {"this_property": ["Our DFT code, r²SCAN+rVV10 single point with density of states (10 atoms, 4×4×4 k-mesh, 9×9×9 k-mesh for the density of states): 19 s on 16 vCPUs (Intel Xeon)."]}}